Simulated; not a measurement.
{"material": "P4₂/mnm TaO₂(100) on Pnnm FeP₂(001)", "family": "metals on semiconductors and insulators", "design": {"substrate": "FeP2", "film": "TaO2", "fit": 1}, "method": "One abrupt interface between two stoichiometric slabs in vacuum, at 0 K, with the film strained to the substrate. Indices are on the axes of each space group's standard setting. Each crystal was relaxed beforehand in r²SCAN+rVV10 in VASP. The learned potential PET-MAD ranked its faces and endings, and with D3 chose the arrangement, and but for magnetic metals and some other magnets set the film's thinning and inner displacements and each slab's far face, which DFT holds as they are. r²SCAN+rVV10 in our DFT code (PAW, 480 eV, dipole correction) relaxed up to 6 Å on each side of the interface, and the same atoms of each slab alone, for up to three pairs of endings. The values are those of the pair with the highest work of separation less the cost of its two cuts, which is the potential's less what the bare slabs gain in DFT. Band edges are those of the unstrained bulk crystals in HSE06, plus any spin–orbit shift from r²SCAN in VASP, lined up by the atoms' potentials in each slab's middle, and followed to the interface along any field there.", "check_against_measurements": {"summary": "The barriers were compared with published measurements on 249 pairs, whatever face was measured and with a pair's two barriers related by its measured gap, and were 0.45 eV off for electrons and 0.53 for holes (root mean square), with the largest misses on wide gaps. Their differences between two substrates under one metal beat predicting none, though for electrons only narrowly without the gaps of over 5 eV, but those between two metals on one substrate didn't: they were 0.44 eV off against 0.38, though 70% of those measured at 0.2 eV or more had the right sign. The works were compared with those of 62 pairs, mostly from liquid drops on ceramics or glass and then raised by 28% (the median by which the solid metals' calculated surface energies exceed their liquids' measured surface tensions), and were 0.76 J/m² too high on average, most of all on nitrides, SiC and diamond, and their differences were worse than predicting none (1.04 against 0.54 J/m²). The dipole is unchecked. Where two metals' barriers were calculated to differ by 0.65 eV or more, the measured difference was typically a third of that, so a ranking of metals is the calculation's, and may not hold in real contacts. The 25 electron barriers that were calculated at 0.6 eV or less, with 1.5 eV or more for holes, were 0.5 eV too low on average. About a fifth of the library was added after this comparison: most of its magnets, ordered alloys and semimetals, every crystal of over 24 atoms, and those with Pr, Nd or a noble gas. Eleven electron barriers with those metals, seven of them Cr's, were then 0.77 eV off, or 0.43 without Cr on BN, which was 2.2 eV too low. Three more were stopped unfinished.", "properties": {"electron barrier": {"bar": "missed, with an error in a change of substrate of 0.63 eV, against a bar of 0.40 and 1.31 for predicting no change", "least_change_taken_as_resolved": "0.65 eV"}, "hole barrier": {"bar": "missed, with an error in a change of substrate of 0.80 eV, against a bar of 0.40 and 1.71 for predicting no change", "least_change_taken_as_resolved": "0.8 eV"}}, "failed": {"a barrier's change between two metals on one substrate": "an error of 0.44 eV, against a bar of 0.40 and 0.38 for predicting no change", "work of separation": "an error in a change of 1.04 J/m², against a bar of 0.45 and 0.54 for predicting no change"}}, "known_limit": "Against measurements of liquid metals on crystals with a gap, this method's works of separation did worse than predicting no change. They are those of ideal, clean faces, and can be many times the measured ones, above all on diamond, SiC and nitrides.", "warnings": ["Nothing tests how far the two crystals would react in time, or whether this interface could be grown. Other faces, endings or oxygen contents can give very different values."], "caution": "Some of these results are doubtful; see the notes after them.", "substrate": {"formula": "FeP2", "space_group": "Pnnm", "lattice_lengths_A": [4.918, 5.621, 2.711], "face": "(001)", "cells_in_the_ending": 1, "outer_planes_before_relaxing": "FeP₂, FeP₂ at 1.4 Å, FeP₂ at 2.7 Å", "on_the_relaxed_bare_face": "each element's outermost atom lies at a depth of 0.0 Å for P and 0.0 Å for Fe", "hse06_gap_eV": 1.61, "r2scan_rvv10_gap_without_spin_orbit_coupling_eV": 0.68, "spin_orbit_coupling_included": false, "bare_ionisation_energy_eV": 5.74, "bare_electron_affinity_eV": 4.13}, "film": {"formula": "TaO2", "space_group": "P4_2/mnm", "lattice_lengths_A": [4.948, 4.948, 2.853], "face": "(100)", "cells_in_the_ending": 1, "outer_planes_before_relaxing": "O, Ta at 1.1 Å, O at 2.1 Å, O at 2.5 Å", "on_the_relaxed_bare_face": "each element's outermost atom lies at a depth of 0.0 Å for O and 1.4 Å for Ta", "note": "The lattice lengths are the unstrained crystal's, and the bare levels the strained film's.", "bare_work_function_eV": 4.86}, "fit": "2 cells of TaO₂(100) on 1 of FeP₂(001), with [010] along [100], in 27.6 Å² and 81 atoms; the film is strained by −0.6% and −1.5% in the plane and +1.3% along its normal", "values": {"electron_barrier_eV": 1.03, "hole_barrier_eV": 0.58, "work_of_separation_J_per_m2": 2.03, "shortest_distance_across_A": 1.74, "interface_dipole_eV": -0.3}, "standard_errors": {}, "definitions": {"electron_barrier_eV": "The substrate's conduction edge less the Fermi level.", "hole_barrier_eV": "The Fermi level less the substrate's valence edge.", "work_of_separation_J_per_m2": "The energy to part the interface into two relaxed slabs, with the film still strained.", "shortest_distance_across_A": "The shortest distance between an atom of the substrate and one of the film.", "interface_dipole_eV": "How far joining raises the film's levels against the substrate's, from where a common vacuum level puts them."}, "search": ["the learned potential PET-MAD, with D3's dispersion, relaxed 32 placings, and has a work of separation of 1.74 J/m² for this one", "FeP₂ ends, before relaxing and in one cell of its face, in FeP₂, FeP₂ at 1.4 Å, FeP₂ at 2.7 Å", "TaO₂ ends, before relaxing and in one cell of its face, in O, Ta at 1.1 Å, O at 2.1 Å, O at 2.5 Å"], "other_endings": [], "bonding": "shortest distance across 1.74 Å (O–P, the film's atom first); contacts within 1.17 times their covalent radii and 0.7 Å of both atoms' shortest: O–P 3.6 per nm² at 1.74 Å, O–Fe 3.6 per nm² at 1.95 Å, Ta–P 3.6 per nm² at 2.46 Å, Ta–Fe 7.2 per nm² at 2.50–2.62 Å", "structure": {"cell_A": [[4.918, 0.0, 0.0], [0.0, 5.621, 0.0], [0.0, 0.0, 48.0]], "symbols": "Fe P P Fe P P Fe P P Fe P P Fe P P Fe P P Fe P P Fe P P Fe P P Fe P P Fe P P Fe P P Fe P P Fe P P Fe P P Fe P P Fe P P O Ta O O Ta O O Ta O O Ta O O Ta O O Ta O O Ta O O Ta O O Ta O O Ta O", "substrate_atoms": 51, "positions_from_the_learned_potential_A": [[0.0, 0.0, 6.57], [4.13, 3.6, 6.55], [0.8, 2.02, 6.56], [2.46, 2.81, 7.78], [1.62, 4.89, 7.75], [3.3, 0.74, 7.75], [0.0, 0.0, 9.18], [4.08, 3.56, 9.16], [0.84, 2.07, 9.16], [2.46, 2.81, 10.5], [1.62, 4.89, 10.5], [3.3, 0.73, 10.5], [0.0, 0.0, 11.84], [4.08, 3.55, 11.84], [0.84, 2.08, 11.84], [2.46, 2.81, 13.2], [1.62, 4.89, 13.2], [3.3, 0.73, 13.2], [0.0, 0.0, 14.55], [4.08, 3.55, 14.55], [0.84, 2.08, 14.55], [2.46, 2.81, 15.91], [1.62, 4.89, 15.91], [3.3, 0.73, 15.91], [0.0, 0.0, 17.26], [4.08, 3.55, 17.26], [0.84, 2.08, 17.26], [2.46, 2.81, 18.62], [1.62, 4.89, 18.62], [3.3, 0.73, 18.62], [0.0, 0.0, 19.97], [4.08, 3.55, 19.97], [0.84, 2.08, 19.97], [2.46, 2.81, 21.33], [1.62, 4.89, 21.33], [3.3, 0.73, 21.33], [0.0, 0.0, 22.68], [4.08, 3.55, 22.68], [0.84, 2.08, 22.68], [2.46, 2.81, 24.0], [1.62, 4.89, 24.04], [3.3, 0.73, 24.04], [0.0, 5.62, 25.39], [4.08, 3.54, 25.33], [0.85, 2.07, 25.34], [2.46, 2.8, 26.67], [1.62, 4.89, 26.84], [3.29, 0.74, 26.74], [4.88, 0.02, 28.09], [4.05, 3.44, 28.01], [0.95, 2.13, 28.09], [0.52, 0.21, 41.45], [0.1, 4.42, 40.18], [3.72, 0.21, 39.48], [1.41, 4.42, 38.81], [2.6, 0.2, 37.78], [3.77, 4.41, 36.81], [1.27, 0.2, 36.34], [0.16, 4.42, 35.29], [3.92, 0.21, 34.32], [1.48, 4.44, 33.84], [2.64, 0.14, 32.79], [3.85, 4.43, 31.85], [1.29, 0.2, 31.29], [0.21, 4.39, 30.28], [3.76, 0.17, 29.68], [0.52, 3.02, 41.45], [0.1, 1.61, 40.18], [3.72, 3.02, 39.48], [1.41, 1.61, 38.81], [2.6, 3.01, 37.78], [3.77, 1.6, 36.81], [1.27, 3.02, 36.34], [0.16, 1.61, 35.29], [3.92, 3.01, 34.33], [1.53, 1.61, 33.82], [2.62, 3.08, 32.78], [3.74, 1.63, 31.91], [1.26, 2.97, 31.35], [0.12, 1.54, 30.3], [3.68, 3.04, 29.65]], "relaxed_positions_A": [[0.0, 0.0, 6.57], [4.13, 3.6, 6.55], [0.8, 2.02, 6.56], [2.46, 2.81, 7.78], [1.62, 4.89, 7.75], [3.3, 0.74, 7.75], [0.0, 0.0, 9.18], [4.08, 3.56, 9.16], [0.84, 2.07, 9.16], [2.46, 2.81, 10.5], [1.62, 4.89, 10.5], [3.3, 0.73, 10.5], [0.0, 0.0, 11.84], [4.08, 3.55, 11.84], [0.84, 2.08, 11.84], [2.46, 2.81, 13.2], [1.62, 4.89, 13.2], [3.3, 0.73, 13.2], [0.0, 0.0, 14.55], [4.08, 3.55, 14.55], [0.84, 2.08, 14.55], [2.46, 2.81, 15.91], [1.62, 4.89, 15.91], [3.3, 0.73, 15.91], [0.0, 0.0, 17.26], [4.08, 3.55, 17.26], [0.84, 2.08, 17.26], [2.46, 2.81, 18.62], [1.62, 4.89, 18.62], [3.3, 0.73, 18.62], [0.0, 0.0, 19.97], [4.08, 3.55, 19.97], [0.84, 2.08, 19.97], [2.46, 2.81, 21.33], [1.62, 4.89, 21.33], [3.3, 0.73, 21.33], [0.0, 0.0, 22.68], [4.08, 3.55, 22.68], [0.84, 2.08, 22.68], [2.46, 2.82, 24.03], [1.61, 4.89, 24.06], [3.3, 0.74, 24.05], [-0.0, 5.63, 25.41], [4.09, 3.56, 25.35], [0.84, 2.07, 25.37], [2.47, 2.82, 26.69], [1.62, 4.91, 26.87], [3.3, 0.74, 26.78], [4.9, 0.02, 28.16], [4.04, 3.44, 28.02], [0.94, 2.17, 28.1], [0.52, 0.17, 41.49], [0.1, 4.39, 40.22], [3.72, 0.17, 39.52], [1.41, 4.38, 38.84], [2.59, 0.16, 37.82], [3.77, 4.38, 36.85], [1.27, 0.17, 36.37], [0.15, 4.38, 35.32], [3.91, 0.17, 34.35], [1.49, 4.4, 33.91], [2.62, 0.11, 32.82], [3.8, 4.39, 31.88], [1.23, 0.15, 31.38], [0.21, 4.35, 30.29], [3.76, 0.12, 29.74], [0.52, 2.98, 41.49], [0.1, 1.57, 40.22], [3.72, 2.98, 39.52], [1.41, 1.57, 38.84], [2.59, 2.97, 37.82], [3.77, 1.57, 36.85], [1.27, 2.98, 36.37], [0.15, 1.57, 35.32], [3.91, 2.97, 34.36], [1.51, 1.56, 33.88], [2.6, 3.03, 32.81], [3.71, 1.58, 31.93], [1.23, 2.93, 31.41], [0.12, 1.5, 30.32], [3.69, 3.0, 29.66]], "largest_force_eV_per_A": 0.079}, "notes_on_the_results": {"warnings": ["The slab of FeP₂ carries a field, by which its levels are put 0.16 eV higher at the interface than in its middle. The values are less sure for that.", "Alone, the slab of FeP₂ has states deep in its gap, as a face that isn't fully reconstructed does. Its bare levels, the dipole and the work may therefore be far from a real surface's, and so may the line-up where the crystals hardly bond."]}, "run_times": ["structure search with the learned potential PET-MAD and D3 (81 atoms): 93 s on 16 vCPUs (Intel Xeon).", "r²SCAN+rVV10 potentials and edges of a bulk crystal in our DFT code (6 atoms): 7 s on 16 vCPUs (AMD EPYC).", "HSE06 band edges of a bulk crystal in our DFT code (6 atoms): 6 s on 16 vCPUs (AMD EPYC).", "r²SCAN+rVV10 relaxation of a slab in our DFT code, 3 runs (30 to 81 atoms): 61 to 381 s each on 16 vCPUs (AMD EPYC, Intel Xeon).", "r²SCAN+rVV10 single point of a slab in our DFT code, 3 runs (30 to 81 atoms): 38 to 303 s each on 16 vCPUs (Intel Xeon)."]}